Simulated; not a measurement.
{"series": "Sb clusters on graphene", "what_changes": "the number of atoms", "about": "These values are gathered from the members' own records, and the series may have further members that aren't given here. A pair of members is compared in the methods that have both. The methods disagree on it if two put it in opposite orders, each by more than any stated margin, and it's otherwise too close to tell if one is within that margin. Signs are counted likewise. A percentage is null where the mean size is within the margin. Agreement between methods doesn't show that they're right.", "quantities": [{"quantity": "binding of the last atom, against a lone adatom, in eV", "methods_and_checks": ["Slab DFT in our DFT code, on the lowest flat and heaped clusters that a search with learned potentials and DFT found. Each semilocal method relaxed those, and any hybrid's or VASP's values are single points. A positive binding is a gain. One that breaks or much stretches a bond of the slab counts as reacted, and is used only where no other was found, or where most clusters react. A cluster is heaped if an atom sits on top of others, or stands over 1.2 Å above one and clearly further from the slab, so an upright one counts. Any other is called flat, and can be tilted, puckered or even three-dimensional. Either may be a saddle. This method missed our own marks against measurements. In r²SCAN+rVV10, dimers' binding on metals had a median error of 47% (0.09 eV; always guessing the measured median gives 34%), too strong in 6 of 14, with the right sign in 10 of 11 changes over 0.1 eV. Lone atoms' binding, nearly all on metals, had a median error of 26% (0.53 eV; always guessing the measured median gives 15%), too strong in 21 of 26, with the right sign in 48 of 62 changes over 0.1 eV. Whether the flat cluster of six is the lower gave the observed wetting in 50 of 59 pairs, and wrongly said 'wets' in 9 and 'does not wet' in 0, while guessing that metals alone are wetted gets 50. No nitride, silica or passivated face was among these. The search can miss a form's lowest cluster, and the slab, its mesh or a sheet's cell can be too small. A search of twice the effort from another seed, on 25 random pairs whose surface mostly stays intact, ended over 0.1 eV lower for 8 of 129 structures and as much higher for 1 (by at most 1.2 eV, or 11% of that one's binding against free atoms). It found 6 forms that the first hadn't, and missed 3. With a denser mesh (and a metal one layer thicker) or a wider sheet, the binding per atom of 12 clusters of four against free atoms moved by at most 0.09 eV (2%). Heaped less flat moved by at most 0.11 eV (10% of its mean size), but for one case whose new search missed the lowest heap, by 2.0 eV."], "members": [{"member": "2 atoms", "r²SCAN+rVV10": 2.82, "PBEsol": 3.51, "rev-vdW-DF2": 3.29}, {"member": "3 atoms", "r²SCAN+rVV10": 2.35, "PBEsol": 2.62, "rev-vdW-DF2": 2.32}, {"member": "4 atoms", "r²SCAN+rVV10": 3.71, "PBEsol": 4.31, "rev-vdW-DF2": 3.83}, {"member": "5 atoms", "r²SCAN+rVV10": 1.44, "PBEsol": 1.77, "rev-vdW-DF2": 1.56}, {"member": "6 atoms", "note": "Its flat form's atoms differ in height by 1.1 Å, so that form isn't a level layer.", "r²SCAN+rVV10": 2.66, "PBEsol": 3.16, "rev-vdW-DF2": 2.84}], "agreement": {"margin": 0.05, "all methods": {"on_each_member's_sign": {"agree": 5, "disagree": 0}, "on_each_pair's_order": {"agree": 10, "disagree": 0}}, "PBEsol against r²SCAN+rVV10": {"on_each_member's_sign": {"agree": 5, "disagree": 0}, "on_each_pair's_order": {"agree": 10, "disagree": 0}, "mean_difference": 0.478, "mean_absolute_difference_as_percent_of_the_mean_size": 18.4, "mean_absolute_difference_in_changes_between_members_as_percent_of_their_mean_size": 22.2}, "rev-vdW-DF2 against r²SCAN+rVV10": {"on_each_member's_sign": {"agree": 5, "disagree": 0}, "on_each_pair's_order": {"agree": 10, "disagree": 0}, "mean_difference": 0.172, "mean_absolute_difference_as_percent_of_the_mean_size": 7.1, "mean_absolute_difference_in_changes_between_members_as_percent_of_their_mean_size": 21.2}}}, {"quantity": "heaped less flat, for the whole cluster (positive if flat is lower), in eV", "methods_and_checks": ["Slab DFT in our DFT code, on the lowest flat and heaped clusters that a search with learned potentials and DFT found. Each semilocal method relaxed those, and any hybrid's or VASP's values are single points. A positive binding is a gain. One that breaks or much stretches a bond of the slab counts as reacted, and is used only where no other was found, or where most clusters react. A cluster is heaped if an atom sits on top of others, or stands over 1.2 Å above one and clearly further from the slab, so an upright one counts. Any other is called flat, and can be tilted, puckered or even three-dimensional. Either may be a saddle. This method missed our own marks against measurements. In r²SCAN+rVV10, dimers' binding on metals had a median error of 47% (0.09 eV; always guessing the measured median gives 34%), too strong in 6 of 14, with the right sign in 10 of 11 changes over 0.1 eV. Lone atoms' binding, nearly all on metals, had a median error of 26% (0.53 eV; always guessing the measured median gives 15%), too strong in 21 of 26, with the right sign in 48 of 62 changes over 0.1 eV. Whether the flat cluster of six is the lower gave the observed wetting in 50 of 59 pairs, and wrongly said 'wets' in 9 and 'does not wet' in 0, while guessing that metals alone are wetted gets 50. No nitride, silica or passivated face was among these. The search can miss a form's lowest cluster, and the slab, its mesh or a sheet's cell can be too small. A search of twice the effort from another seed, on 25 random pairs whose surface mostly stays intact, ended over 0.1 eV lower for 8 of 129 structures and as much higher for 1 (by at most 1.2 eV, or 11% of that one's binding against free atoms). It found 6 forms that the first hadn't, and missed 3. With a denser mesh (and a metal one layer thicker) or a wider sheet, the binding per atom of 12 clusters of four against free atoms moved by at most 0.09 eV (2%). Heaped less flat moved by at most 0.11 eV (10% of its mean size), but for one case whose new search missed the lowest heap, by 2.0 eV."], "members": [{"member": "3 atoms", "r²SCAN+rVV10": 0.13, "PBEsol": 0.05, "rev-vdW-DF2": 0.13}, {"member": "4 atoms", "r²SCAN+rVV10": -1.68, "PBEsol": -1.98, "rev-vdW-DF2": -1.75}, {"member": "5 atoms", "r²SCAN+rVV10": -0.86, "PBEsol": -1.02, "rev-vdW-DF2": -0.75}, {"member": "6 atoms", "note": "Its flat form's atoms differ in height by 1.1 Å, so that form isn't a level layer.", "r²SCAN+rVV10": -1.95, "PBEsol": -1.98, "rev-vdW-DF2": -1.7}], "agreement": {"margin": 0.05, "all methods": {"on_each_member's_sign": {"agree": 3, "disagree": 0, "too_close_to_tell": 1}, "on_each_pair's_order": {"agree": 5, "disagree": 0, "too_close_to_tell": 1}}, "PBEsol against r²SCAN+rVV10": {"on_each_member's_sign": {"agree": 3, "disagree": 0, "too_close_to_tell": 1}, "on_each_pair's_order": {"agree": 5, "disagree": 0, "too_close_to_tell": 1}, "mean_difference": -0.143, "mean_absolute_difference_as_percent_of_the_mean_size": 12.3, "mean_absolute_difference_in_changes_between_members_as_percent_of_their_mean_size": 12.6}, "rev-vdW-DF2 against r²SCAN+rVV10": {"on_each_member's_sign": {"agree": 4, "disagree": 0}, "on_each_pair's_order": {"agree": 5, "disagree": 0, "too_close_to_tell": 1}, "mean_difference": 0.0725, "mean_absolute_difference_as_percent_of_the_mean_size": 9.3, "mean_absolute_difference_in_changes_between_members_as_percent_of_their_mean_size": 15.2}}}]}